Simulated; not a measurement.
{"series": "Adsorbed atoms at the B step (close-packed, with a triangular microfacet) on Pt(111)", "what_changes": "the guest", "about": "These values are gathered from the members' own records, and the series may have further members that aren't given here. A pair of members is compared in the methods that have both. The methods disagree on it if two put it in opposite orders, each by more than any stated margin, and it's otherwise too close to tell if one is within that margin. Signs are counted likewise. A percentage is null where the mean size is within the margin. Agreement between methods doesn't show that they're right.", "quantities": [{"quantity": "the binding to the step, in eV", "methods_and_checks": ["Single points in VASP on PBEsol's structures, each stretched to the method's own bulk lattice, at 0 K and with no reconstruction. The method missed our check of whether guests gather at steps: r²SCAN+rVV10 matched 27 of 29 observations on our usual k-mesh, but so does always guessing steps. The cell's size is the largest numerical error that we found. In PBEsol tests of guests on Cu, Mo and Ru, terraces about 1.5 times as wide moved the binding by 0.01 to 0.12 eV, which is 5 to 40% of those over 0.1 eV."], "members": [{"member": "H", "note": "The single points leave forces of up to 0.55 eV/Å in RPBE, so relaxing further in that method would change the energy more than usual. This metal is nearly magnetic, and spin wasn't tried, so r²SCAN+rVV10's values may not be of its lowest state.", "r²SCAN+rVV10": -0.06, "PBEsol": 0.04, "RPBE": -0.01}, {"member": "O", "note": "This metal is nearly magnetic, and spin wasn't tried, so r²SCAN+rVV10's values may not be of its lowest state.", "r²SCAN+rVV10": 0.23, "PBEsol": 0.27, "RPBE": 0.25}, {"member": "S", "note": "This metal is nearly magnetic, and spin wasn't tried, so r²SCAN+rVV10's values may not be of its lowest state.", "r²SCAN+rVV10": 0.13, "PBEsol": 0.18, "RPBE": 0.18}], "agreement": {"margin": 0.05, "all methods": {"on_each_member's_sign": {"agree": 2, "disagree": 0, "too_close_to_tell": 1}, "on_each_pair's_order": {"agree": 3, "disagree": 0}}, "PBEsol against r²SCAN+rVV10": {"on_each_member's_sign": {"agree": 2, "disagree": 0, "too_close_to_tell": 1}, "on_each_pair's_order": {"agree": 3, "disagree": 0}, "mean_difference": 0.0633, "mean_absolute_difference_as_percent_of_the_mean_size": 45.2, "mean_absolute_difference_in_changes_between_members_as_percent_of_their_mean_size": 20.7}, "RPBE against r²SCAN+rVV10": {"on_each_member's_sign": {"agree": 2, "disagree": 0, "too_close_to_tell": 1}, "on_each_pair's_order": {"agree": 3, "disagree": 0}, "mean_difference": 0.04, "mean_absolute_difference_as_percent_of_the_mean_size": 28.6, "mean_absolute_difference_in_changes_between_members_as_percent_of_their_mean_size": 10.3}}}]}